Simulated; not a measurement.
{"formula": "Fr2SiCl6", "space_group": "Fm-3m", "property": "Bader charges", "method": {"name": "r²SCAN+rVV10, with Bader's analysis of the density", "program": "our DFT code", "known_error": "In our tests on over 100 crystals, our DFT code's and VASP's mean charges of an element differed by 0.01 e in the median, and by about 0.3 e at most, in perchlorates, where our DFT code's match a calculation with all the electrons."}, "notes": ["A Bader charge is not an oxidation state: in a salt it's usually smaller, and in an alloy it also counts how the atoms share the space.", "Our own script averages the atoms' charges, and gives any maximum of the density on a bond between two like atoms of a non-metal or metalloid to those atoms.", "The values leave out spin–orbit coupling.", "The remaining notes are on the crystal's structure and ground state.", "Nearly all the compounds of Fr from which the hull is built are copies of like elements' compounds, so a missing competing phase is likelier than usual.", "The gap of a halide in r²SCAN+rVV10 is typically 25 to 35% too narrow, by our tests."], "structure": {"cell": {"a": 10.273}, "sites": [["Fr", "8c", 0.25, 0.25, 0.25], ["Si", "4a", 0, 0, 0], ["Cl", "24e", 0.2173, 0, 0]], "relaxed_in": "r²SCAN+rVV10", "starting_structure": "a guess, made by putting other elements into another crystal's structure, with its cell estimated from like compounds, by learned potentials and a fit to DFT's volumes"}, "values": {"mean_charges_e": {"Fr": 0.89, "Si": 2.86, "Cl": -0.77}, "mean_basin_volumes_Å3": {"Fr": 39.4, "Si": 4.4, "Cl": 30.4}}, "ground_state": {"method": "r²SCAN+rVV10", "program": "our DFT code", "energy_above_hull_meV_per_atom": 0, "magnetic_order": "none"}, "run_times": {"this_property": ["Our DFT code, r²SCAN+rVV10 single point with Bader charges (9 atoms, 5×5×5 k-mesh): 17 s on 4 vCPUs (Intel Xeon)."]}}